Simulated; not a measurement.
{"series": "Diffusion of the host's own atoms along the Σ3 (111)[1-10] symmetric tilt boundary of metals", "what_changes": "the host", "about": "These values are gathered from the members' own records, and the series may have further members that aren't given here. A pair of members is compared in the methods that have both. The methods disagree on it if two put it in opposite orders, each by more than any stated margin, and it's otherwise too close to tell if one is within that margin. Signs are counted likewise. A percentage is null where the mean size is within the margin. Agreement between methods doesn't show that they're right.", "quantities": [{"quantity": "activation energy in the easiest direction, in eV", "methods_and_checks": [{"for": ["Al (fcc)", "Cu (fcc)", "Mo (bcc)", "Rh (fcc)", "Ta (bcc)", "W (bcc)", "Ir (fcc)"], "about": "r²SCAN forms and saddles in the DFT code, from a learned potential's search, with the other methods as single points on those structures, scaled to their own lattices. They're at 0 K, with one defect in a small periodic cell. Each activation energy counts from the lowest state in its own cell, so a boundary that binds the mover can have a higher one than the crystal and still carry more. H, B, C, N and O were made to travel only as interstitials. This sort missed its lab check, of activation energies in metals. Differences between guests in one metal were off by 0.41 eV, or 148% of their measured size. Differences between metals' self-diffusion were off by 0.50 eV, or 54% of their measured size. Most guests' measurements are of the triple product, which includes segregation, and were compared with the route's top over the guest in the perfect crystal. The median of three of our higher-energy boundaries stood for a polycrystal. Each was taken in its easiest direction, though a real polycrystal needs the harder ones too."}, {"for": ["Co (fcc)"], "about": "Each activation energy counts from the lowest state in its own cell, so a boundary that binds the mover can have a higher one than the crystal and still carry more. H, B, C, N and O were made to travel only as interstitials. This sort missed its lab check, of activation energies in metals. Differences between guests in one metal were off by 0.41 eV, or 148% of their measured size. Differences between metals' self-diffusion were off by 0.50 eV, or 54% of their measured size. Most guests' measurements are of the triple product, which includes segregation, and were compared with the route's top over the guest in the perfect crystal. The median of three of our higher-energy boundaries stood for a polycrystal. Each was taken in its easiest direction, though a real polycrystal needs the harder ones too."}], "members": [{"member": "Al (fcc)", "r²SCAN": 1.43, "PBEsol": 1.29, "RPBE": 1.15}, {"member": "Co (fcc)"}, {"member": "Cu (fcc)", "r²SCAN": 1.94, "PBEsol": 2.05, "RPBE": 1.66}, {"member": "Mo (bcc)", "r²SCAN": 1.73, "PBEsol": 1.58, "RPBE": 1.51}, {"member": "Rh (fcc)", "r²SCAN": 3.27, "PBEsol": 3.62, "RPBE": 3.04}, {"member": "Ta (bcc)", "note": "For the Ta interstitial, at the boundary: in this narrow cell it can travel through its periodic image, by a closed row of displaced atoms or by leaving a part of itself behind, which is no lone defect's route. Such forms, and the hops whose proposed paths do so, were set aside. ", "r²SCAN": 2.12, "PBEsol": 2.07, "RPBE": 1.91}, {"member": "W (bcc)", "r²SCAN": 2.28, "PBEsol": 2.12, "RPBE": 2.02}, {"member": "Ir (fcc)", "r²SCAN": 3.6, "PBEsol": 3.96, "RPBE": 3.39}]}, {"quantity": "activation energy in the easiest direction less the perfect crystal's, in eV", "methods_and_checks": [{"for": ["Al (fcc)", "Cu (fcc)", "Mo (bcc)", "Rh (fcc)", "Ta (bcc)", "W (bcc)", "Ir (fcc)"], "about": "r²SCAN forms and saddles in the DFT code, from a learned potential's search, with the other methods as single points on those structures, scaled to their own lattices. They're at 0 K, with one defect in a small periodic cell. Each activation energy counts from the lowest state in its own cell, so a boundary that binds the mover can have a higher one than the crystal and still carry more. H, B, C, N and O were made to travel only as interstitials. This sort missed its lab check, of activation energies in metals. Differences between guests in one metal were off by 0.41 eV, or 148% of their measured size. Differences between metals' self-diffusion were off by 0.50 eV, or 54% of their measured size. Most guests' measurements are of the triple product, which includes segregation, and were compared with the route's top over the guest in the perfect crystal. The median of three of our higher-energy boundaries stood for a polycrystal. Each was taken in its easiest direction, though a real polycrystal needs the harder ones too."}, {"for": ["Co (fcc)"], "about": "Each activation energy counts from the lowest state in its own cell, so a boundary that binds the mover can have a higher one than the crystal and still carry more. H, B, C, N and O were made to travel only as interstitials. This sort missed its lab check, of activation energies in metals. Differences between guests in one metal were off by 0.41 eV, or 148% of their measured size. Differences between metals' self-diffusion were off by 0.50 eV, or 54% of their measured size. Most guests' measurements are of the triple product, which includes segregation, and were compared with the route's top over the guest in the perfect crystal. The median of three of our higher-energy boundaries stood for a polycrystal. Each was taken in its easiest direction, though a real polycrystal needs the harder ones too."}], "members": [{"member": "Al (fcc)", "r²SCAN": -0.09, "PBEsol": -0.1, "RPBE": -0.09}, {"member": "Co (fcc)"}, {"member": "Cu (fcc)", "r²SCAN": -0.02, "PBEsol": -0.02, "RPBE": -0.03}, {"member": "Mo (bcc)", "r²SCAN": -2.69, "PBEsol": -2.64, "RPBE": -2.44}, {"member": "Rh (fcc)", "r²SCAN": -0.43, "PBEsol": -0.45, "RPBE": -0.4}, {"member": "Ta (bcc)", "note": "For the Ta interstitial, at the boundary: in this narrow cell it can travel through its periodic image, by a closed row of displaced atoms or by leaving a part of itself behind, which is no lone defect's route. Such forms, and the hops whose proposed paths do so, were set aside. ", "r²SCAN": -1.77, "PBEsol": -1.76, "RPBE": -1.66}, {"member": "W (bcc)", "r²SCAN": -3.2, "PBEsol": -3.03, "RPBE": -2.86}, {"member": "Ir (fcc)", "r²SCAN": -0.72, "PBEsol": -0.74, "RPBE": -0.68}]}]}